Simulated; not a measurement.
{"formula": "Cr3Se3S", "space_group": "Cm", "property": "Bader charges", "method": {"name": "r²SCAN, with Bader's analysis of the density", "program": "our DFT code", "known_error": "In our tests on over 100 crystals, our DFT code's and VASP's mean charges of an element differed by 0.01 e in the median, and by about 0.3 e at most, in perchlorates, where our DFT code's match a calculation with all the electrons."}, "notes": ["Sites are numbered by element in the order of the structure's list, and are given only where an element's atoms differ by 0.05 e or more.", "A Bader charge is not an oxidation state: in a salt it's usually smaller, and in an alloy it also counts how the atoms share the space.", "Our own script averages the atoms' charges, and gives any maximum of the density on a bond between two like atoms of a non-metal or metalloid to those atoms.", "Electrons between the atoms, as in an electride, count as an atom's unless the density has a maximum there.", "The remaining notes are on the crystal's structure and ground state.", "Without a U, r²SCAN can turn an insulating sulfide or selenide with moments into a metal, as r²SCAN did GaV₄S₈ in our tests, though most such metals had no gap in HSE06 either.", "r²SCAN can give a metal moments that are too large, or that the real one lacks, and can choose the wrong order.", "r²SCAN's large moments on Cr made several metals' volumes over 5% too large in our tests."], "values": {"mean_charges_e": {"Cr": 1.24, "Se": -0.91, "S": -1.0}, "charges_of_unlike_sites_e": {"Cr1": 1.25, "Cr2": 1.2, "Cr3": 1.27, "Se1": -0.83, "Se2": -0.94, "Se3": -0.95}, "mean_basin_volumes_Å3": {"Cr": 10.9, "Se": 26.3, "S": 24.4}}, "structure": {"cell": {"a": 13.402, "b": 3.64, "c": 6.325, "beta": 118.24}, "sites": [["Cr", "2a", 0, 0, 0], ["Cr", "2a", 0.2598, 0, 0.2529], ["Cr", "2a", 0.5256, 0, 0.4799], ["Se", "2a", 0.3819, 0, 0.0349], ["Se", "2a", 0.629, 0, 0.9499], ["Se", "2a", 0.8968, 0, 0.5365], ["S", "2a", 0.1278, 0, 0.4224]], "relaxed_in": "r²SCAN", "starting_structure": "a guess, made by putting other elements into another crystal's structure, and relaxing or resizing it with learned potentials"}, "ground_state": {"method": "r²SCAN", "program": "our DFT code", "energy_above_hull_meV_per_atom": 3, "magnetic_order": "ferromagnetic"}, "run_times": {"this_property": ["Our DFT code, r²SCAN single point with Bader charges (7 atoms, 768 k-points, spin-polarised): 52 s on 16 vCPUs (AMD EPYC)."]}}